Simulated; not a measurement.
{"series": "Thermal ALD from Ni(CH2CHCH2)2 and SiH2I2", "what_changes": "the film or its face", "about": "These values are gathered from the members' own records, and the series may have further members that aren't given here. A pair of members is compared in the methods that have both. The methods disagree on it if two put it in opposite orders, each by more than any stated margin, and it's otherwise too close to tell if one is within that margin. Signs are counted likewise. A percentage is null where the mean size is within the margin. Agreement between methods doesn't show that they're right.", "quantities": [{"quantity": "the lowest temperature at which the precursor by itself goes on depositing its metal, or a carbide, nitride, oxide or phosphide of it, in K", "methods_and_checks": ["Our own mean-field simulations of thermal ALD on one face of the film, every 25 °C from 50 to 650 °C, with rate constants from plane-wave DFT: rev-vdW-DF2's structures and vibrations, and each functional's single points. Doses are 10 Pa of the precursor for 2 s and 100 Pa of each co-reactant for 10 s. optB88-vdW is close kin to rev-vdW-DF2, and RPBE has no dispersion, which can give a molecule a false barrier to landing. The model has only the film's own surface and buries free carbon only where a quantity says so, so it can miss the decomposition that ends a real window. It assumes that by-products never return, so that an uphill cycle can run, that a dose of Si or B limits itself, and that just one layer of a compound film can react in a cycle, and mixes freely. It also assumes that H and a co-reactant's own species don't crowd the precursor's, though in DFT's layers they do. Many windows rest on that, so a note gives rev-vdW-DF2's value with shared crowding where it differs. Each cycle has its own list of steps, whose choice can change a carbon-bearing precursor's growth hundreds of times, and decide whether there is any. A full layer can jam, since a step's products need their whole size in it, which can give a false lack of growth. Growth can be very sensitive to those sizes: making one residue 7% smaller cut one cycle's a hundredfold, and giving fragments that differ only in H their own sizes, in place of one, moved some onsets by over 200 K, in several functionals alike. Growth counts as the film's where it's near its composition, the precursor doesn't go on depositing with its residues, and no one foreign solid stays favoured, with over one atom a nm² of its foreign elements on the face, through all the doses (in unlimited growth, the precursor's) of the last cycle, or of most of the last ones where they swing. One usually is after some dose, so a real film may be impure. Growth doesn't count as self-limited where a longer dose of the precursor, or of a co-reactant with Al or Zn, was found to raise the deposit steeply, to several layers. All four functionals put every checked deposition from a halide, a carbonyl or RuO4 too far uphill, by about half of its enthalpy's mean size, so a lack of growth, or etching, may be false even where they agree. This model missed our pass mark against published processes (70% of each outcome right, and temperatures within 50 K, better than guessing their median and 75% in order). So did an earlier version, whose cases guided its changes. It ran at its own doses, on flat faces, and is fitted to no case, but wasn't built blind to any. Growth counted, self-limited or not, at any temperature that the paper tried, unless one foreign solid stayed favoured. The figures are rev-vdW-DF2's. Its new cases are too few for a pass. Of 6 processes that grew the metal, it grew it in 3, but all of those are just old cases with one more dose. In 6 that grew an oxide or a nitride, it grew no metal, but nothing else either. For 7 precursors, its temperatures of decomposition were a mean 219 K from the published ones (42% of the absolute temperature; +162 K with its sign), or 120 K (23%; +40 K) if their carbon can become graphite, against 85 K for guessing their median. Many of the published ones are only upper bounds, and one is disputed. On the old cases, which are no test of the changes, it grew the metal in 19 of the 24 that did (RPBE in 4, and rev-vdW-DF2 in 2 if every adsorbate crowds every other), and wrongly in 3 of the 11 that didn't. It was off by 78 K (16%; +58 K) in 18 lowest reported temperatures of growth, against 47 K for guessing, and by 267 K (50%; +255 K) in 8 of decomposition, or 126 K (24%; +37 K) with graphite, against 86 K. Temperatures outside 50 to 650 °C count as those ends, and without graphite 9 of the 15 precursors didn't decompose below 650 °C. Most of the processes that grew the metal burn the ligands of Ru, Rh or Ir, and none confirms the model's growth from a chloride, or of a silicide or an aluminide. The model also missed our pass mark on published processes for Co, Cu, Ni, Pt, W and four nitrides, with no silicide or aluminide among them. They were listed beforehand, but the model was then changed after runs on closely related cycles, and a few weren't calculated. In rev-vdW-DF2 it grew the metal in 13 of 15 that did (7 if every adsorbate crowds every other, and 4 in RPBE), though two of those were only a Cu precursor's own decomposition. The count stayed at 13 until more of nitrogen's steps were added, which made it 14, but that came after these results had been seen, so the gain is no test. It grew the metal in just 2 of 12 more that had been set aside as poorer tests. It grew a conducting nitride in 2 of 10 that did, and only from 450 °C. Of 28 that gave an oxide, another nitride or nothing, it wrongly grew the conductor in 11 (4 with that crowding), and nothing in 14. With O₂ or O₃ as the only co-reactant, all 12 processes of Co, Cu, Ni and W really gave oxides, but it gave the metal in 7. It was off by a mean 122 K (23% of the absolute temperature; +89 K with its sign) in 11 lowest reported temperatures of growth, most of all on the nitrides, against 79 K for guessing their median. In 11 temperatures of decomposition, many only bounds and none on Cu or Ni, it was off by 264 K (51%; +264 K), or 135 K (26%; +84 K) with graphite, against 66 K. Those figures count as 650 °C the 2 that didn't grow below that, and the 7 that didn't decompose (1 with graphite)."], "members": [{"member": "NiSi(010)", "note": "With shared crowding, 523 K. Any metal from the precursor by itself grows at this compound face's rates, though it would soon cover the face, so such growth may be false. As the precursor lands, a ligand already lets go of much of its hold on the metal, so its binding includes that, and its first barriers aren't those of the whole molecule. Whether a search finds such a form is partly chance, and can make similar precursors' binding differ by over 2 eV. The precursor's carbon has no sink in the model's main runs, so any that stays shuts the face, and limits the growth by assumption. A lack of deposition by the precursor alone, or a window's upper end, is therefore no sign that it's stable. In the other limit, if its carbon can also become graphite with no barrier, which may be too easy, the precursor alone first goes on depositing at 150 °C in rev-vdW-DF2. Only bare C atoms and chains become graphite, so any other fragments can jam the face, and delay that by over 100 K. Near or below the simulated amounts of Ni*, DFT's layers rebuild the face or react, so their saturation is unsure, and a real face may go on reacting.", "rev-vdW-DF2": 448.0, "r²SCAN+rVV10": 498.0, "optB88-vdW": 473.0, "RPBE": 473.0}, {"member": "NiSi(111)", "note": "With shared crowding, 673 K. Any metal from the precursor by itself grows at this compound face's rates, though it would soon cover the face, so such growth may be false. The precursor's carbon has no sink in the model's main runs, so any that stays shuts the face, and limits the growth by assumption. A lack of deposition by the precursor alone, or a window's upper end, is therefore no sign that it's stable. In the other limit, if its carbon can also become graphite with no barrier, which may be too easy, the precursor alone first goes on depositing at 325 °C in rev-vdW-DF2. Only bare C atoms and chains become graphite, so any other fragments can jam the face, and delay that by over 100 K.", "rev-vdW-DF2": 573.0, "r²SCAN+rVV10": 598.0, "optB88-vdW": 598.0, "RPBE": 648.0}, {"member": "NiSi₂(111)", "note": "With shared crowding, 548 K. Any metal from the precursor by itself grows at this compound face's rates, though it would soon cover the face, so such growth may be false. The precursor's carbon has no sink in the model's main runs, so any that stays shuts the face, and limits the growth by assumption. A lack of deposition by the precursor alone, or a window's upper end, is therefore no sign that it's stable. In the other limit, if its carbon can also become graphite with no barrier, which may be too easy, the precursor alone first goes on depositing at 250 °C in rev-vdW-DF2. Only bare C atoms and chains become graphite, so any other fragments can jam the face, and delay that by over 100 K. Near or below the simulated amounts of Ni* and CH2CHCH2*, DFT's layers rebuild the face or react, so their saturation is unsure, and a real face may go on reacting.", "rev-vdW-DF2": 523.0, "r²SCAN+rVV10": 523.0, "optB88-vdW": 523.0, "RPBE": 498.0}, {"member": "δ-Ni₂Si(100)", "note": "With shared crowding, 323 K. Any metal from the precursor by itself grows at this compound face's rates, though it would soon cover the face, so such growth may be false. As the precursor lands, a ligand already lets go of much of its hold on the metal, so its binding includes that, and its first barriers aren't those of the whole molecule. Whether a search finds such a form is partly chance, and can make similar precursors' binding differ by over 2 eV. The precursor's carbon has no sink in the model's main runs, so any that stays shuts the face, and limits the growth by assumption. A lack of deposition by the precursor alone, or a window's upper end, is therefore no sign that it's stable. In the other limit, if its carbon can also become graphite with no barrier, which may be too easy, the precursor alone first goes on depositing at 125 °C in rev-vdW-DF2. Only bare C atoms and chains become graphite, so any other fragments can jam the face, and delay that by over 100 K.", "rev-vdW-DF2": 398.0, "r²SCAN+rVV10": 423.0, "optB88-vdW": 398.0, "RPBE": 373.0}], "agreement": {"margin": 25.0, "all methods but RPBE": {"on_each_member's_sign": {"agree": 4, "disagree": 0}, "on_each_pair's_order": {"agree": 5, "disagree": 0, "too_close_to_tell": 1}}, "all methods": {"on_each_member's_sign": {"agree": 4, "disagree": 0}, "on_each_pair's_order": {"agree": 5, "disagree": 0, "too_close_to_tell": 1}}, "r²SCAN+rVV10 against rev-vdW-DF2": {"on_each_member's_sign": {"agree": 4, "disagree": 0}, "on_each_pair's_order": {"agree": 5, "disagree": 0, "too_close_to_tell": 1}, "mean_difference": 25.0, "mean_absolute_difference_as_percent_of_the_mean_size": 5.1, "mean_absolute_difference_in_changes_between_members_as_percent_of_their_mean_size": 25.0}, "optB88-vdW against rev-vdW-DF2": {"on_each_member's_sign": {"agree": 4, "disagree": 0}, "on_each_pair's_order": {"agree": 6, "disagree": 0}, "mean_difference": 12.5, "mean_absolute_difference_as_percent_of_the_mean_size": 2.6, "mean_absolute_difference_in_changes_between_members_as_percent_of_their_mean_size": 16.7}, "RPBE against rev-vdW-DF2": {"on_each_member's_sign": {"agree": 4, "disagree": 0}, "on_each_pair's_order": {"agree": 5, "disagree": 0, "too_close_to_tell": 1}, "mean_difference": 12.5, "mean_absolute_difference_as_percent_of_the_mean_size": 7.7, "mean_absolute_difference_in_changes_between_members_as_percent_of_their_mean_size": 58.3}}}, {"quantity": "the lowest temperature at which one dose of the precursor by itself leaves a C atom a nm² in broken ligands, in K", "methods_and_checks": ["Our own mean-field simulations of thermal ALD on one face of the film, every 25 °C from 50 to 650 °C, with rate constants from plane-wave DFT: rev-vdW-DF2's structures and vibrations, and each functional's single points. Doses are 10 Pa of the precursor for 2 s and 100 Pa of each co-reactant for 10 s. optB88-vdW is close kin to rev-vdW-DF2, and RPBE has no dispersion, which can give a molecule a false barrier to landing. The model has only the film's own surface and buries free carbon only where a quantity says so, so it can miss the decomposition that ends a real window. It assumes that by-products never return, so that an uphill cycle can run, that a dose of Si or B limits itself, and that just one layer of a compound film can react in a cycle, and mixes freely. It also assumes that H and a co-reactant's own species don't crowd the precursor's, though in DFT's layers they do. Many windows rest on that, so a note gives rev-vdW-DF2's value with shared crowding where it differs. Each cycle has its own list of steps, whose choice can change a carbon-bearing precursor's growth hundreds of times, and decide whether there is any. A full layer can jam, since a step's products need their whole size in it, which can give a false lack of growth. Growth can be very sensitive to those sizes: making one residue 7% smaller cut one cycle's a hundredfold, and giving fragments that differ only in H their own sizes, in place of one, moved some onsets by over 200 K, in several functionals alike. Growth counts as the film's where it's near its composition, the precursor doesn't go on depositing with its residues, and no one foreign solid stays favoured, with over one atom a nm² of its foreign elements on the face, through all the doses (in unlimited growth, the precursor's) of the last cycle, or of most of the last ones where they swing. One usually is after some dose, so a real film may be impure. Growth doesn't count as self-limited where a longer dose of the precursor, or of a co-reactant with Al or Zn, was found to raise the deposit steeply, to several layers. All four functionals put every checked deposition from a halide, a carbonyl or RuO4 too far uphill, by about half of its enthalpy's mean size, so a lack of growth, or etching, may be false even where they agree. This model missed our pass mark against published processes (70% of each outcome right, and temperatures within 50 K, better than guessing their median and 75% in order). So did an earlier version, whose cases guided its changes. It ran at its own doses, on flat faces, and is fitted to no case, but wasn't built blind to any. Growth counted, self-limited or not, at any temperature that the paper tried, unless one foreign solid stayed favoured. The figures are rev-vdW-DF2's. Its new cases are too few for a pass. Of 6 processes that grew the metal, it grew it in 3, but all of those are just old cases with one more dose. In 6 that grew an oxide or a nitride, it grew no metal, but nothing else either. For 7 precursors, its temperatures of decomposition were a mean 219 K from the published ones (42% of the absolute temperature; +162 K with its sign), or 120 K (23%; +40 K) if their carbon can become graphite, against 85 K for guessing their median. Many of the published ones are only upper bounds, and one is disputed. On the old cases, which are no test of the changes, it grew the metal in 19 of the 24 that did (RPBE in 4, and rev-vdW-DF2 in 2 if every adsorbate crowds every other), and wrongly in 3 of the 11 that didn't. It was off by 78 K (16%; +58 K) in 18 lowest reported temperatures of growth, against 47 K for guessing, and by 267 K (50%; +255 K) in 8 of decomposition, or 126 K (24%; +37 K) with graphite, against 86 K. Temperatures outside 50 to 650 °C count as those ends, and without graphite 9 of the 15 precursors didn't decompose below 650 °C. Most of the processes that grew the metal burn the ligands of Ru, Rh or Ir, and none confirms the model's growth from a chloride, or of a silicide or an aluminide. The model also missed our pass mark on published processes for Co, Cu, Ni, Pt, W and four nitrides, with no silicide or aluminide among them. They were listed beforehand, but the model was then changed after runs on closely related cycles, and a few weren't calculated. In rev-vdW-DF2 it grew the metal in 13 of 15 that did (7 if every adsorbate crowds every other, and 4 in RPBE), though two of those were only a Cu precursor's own decomposition. The count stayed at 13 until more of nitrogen's steps were added, which made it 14, but that came after these results had been seen, so the gain is no test. It grew the metal in just 2 of 12 more that had been set aside as poorer tests. It grew a conducting nitride in 2 of 10 that did, and only from 450 °C. Of 28 that gave an oxide, another nitride or nothing, it wrongly grew the conductor in 11 (4 with that crowding), and nothing in 14. With O₂ or O₃ as the only co-reactant, all 12 processes of Co, Cu, Ni and W really gave oxides, but it gave the metal in 7. It was off by a mean 122 K (23% of the absolute temperature; +89 K with its sign) in 11 lowest reported temperatures of growth, most of all on the nitrides, against 79 K for guessing their median. In 11 temperatures of decomposition, many only bounds and none on Cu or Ni, it was off by 264 K (51%; +264 K), or 135 K (26%; +84 K) with graphite, against 66 K. Those figures count as 650 °C the 2 that didn't grow below that, and the 7 that didn't decompose (1 with graphite)."], "members": [{"member": "NiSi(010)", "note": "Perhaps lower in rev-vdW-DF2, r²SCAN+rVV10, optB88-vdW and RPBE. With shared crowding, 373 K. Any metal from the precursor by itself grows at this compound face's rates, though it would soon cover the face, so such growth may be false. As the precursor lands, a ligand already lets go of much of its hold on the metal, so its binding includes that, and its first barriers aren't those of the whole molecule. Whether a search finds such a form is partly chance, and can make similar precursors' binding differ by over 2 eV. The precursor's carbon has no sink in the model's main runs, so any that stays shuts the face, and limits the growth by assumption. A lack of deposition by the precursor alone, or a window's upper end, is therefore no sign that it's stable. In the other limit, if its carbon can also become graphite with no barrier, which may be too easy, the precursor alone first goes on depositing at 150 °C in rev-vdW-DF2. Only bare C atoms and chains become graphite, so any other fragments can jam the face, and delay that by over 100 K. Near or below the simulated amounts of Ni*, DFT's layers rebuild the face or react, so their saturation is unsure, and a real face may go on reacting.", "rev-vdW-DF2": 323.0, "r²SCAN+rVV10": 323.0, "optB88-vdW": 323.0, "RPBE": 323.0}, {"member": "NiSi(111)", "note": "Perhaps lower in rev-vdW-DF2, r²SCAN+rVV10, optB88-vdW and RPBE. With shared crowding, 548 K. Any metal from the precursor by itself grows at this compound face's rates, though it would soon cover the face, so such growth may be false. The precursor's carbon has no sink in the model's main runs, so any that stays shuts the face, and limits the growth by assumption. A lack of deposition by the precursor alone, or a window's upper end, is therefore no sign that it's stable. In the other limit, if its carbon can also become graphite with no barrier, which may be too easy, the precursor alone first goes on depositing at 325 °C in rev-vdW-DF2. Only bare C atoms and chains become graphite, so any other fragments can jam the face, and delay that by over 100 K.", "rev-vdW-DF2": 323.0, "r²SCAN+rVV10": 323.0, "optB88-vdW": 323.0, "RPBE": 323.0}, {"member": "NiSi₂(111)", "note": "Perhaps lower in rev-vdW-DF2, r²SCAN+rVV10, optB88-vdW and RPBE. With shared crowding, 473 K. Any metal from the precursor by itself grows at this compound face's rates, though it would soon cover the face, so such growth may be false. The precursor's carbon has no sink in the model's main runs, so any that stays shuts the face, and limits the growth by assumption. A lack of deposition by the precursor alone, or a window's upper end, is therefore no sign that it's stable. In the other limit, if its carbon can also become graphite with no barrier, which may be too easy, the precursor alone first goes on depositing at 250 °C in rev-vdW-DF2. Only bare C atoms and chains become graphite, so any other fragments can jam the face, and delay that by over 100 K. Near or below the simulated amounts of Ni* and CH2CHCH2*, DFT's layers rebuild the face or react, so their saturation is unsure, and a real face may go on reacting.", "rev-vdW-DF2": 323.0, "r²SCAN+rVV10": 323.0, "optB88-vdW": 323.0, "RPBE": 323.0}, {"member": "δ-Ni₂Si(100)", "note": "Perhaps lower in rev-vdW-DF2, r²SCAN+rVV10, optB88-vdW and RPBE. Any metal from the precursor by itself grows at this compound face's rates, though it would soon cover the face, so such growth may be false. As the precursor lands, a ligand already lets go of much of its hold on the metal, so its binding includes that, and its first barriers aren't those of the whole molecule. Whether a search finds such a form is partly chance, and can make similar precursors' binding differ by over 2 eV. The precursor's carbon has no sink in the model's main runs, so any that stays shuts the face, and limits the growth by assumption. A lack of deposition by the precursor alone, or a window's upper end, is therefore no sign that it's stable. In the other limit, if its carbon can also become graphite with no barrier, which may be too easy, the precursor alone first goes on depositing at 125 °C in rev-vdW-DF2. Only bare C atoms and chains become graphite, so any other fragments can jam the face, and delay that by over 100 K.", "rev-vdW-DF2": 323.0, "r²SCAN+rVV10": 323.0, "optB88-vdW": 323.0, "RPBE": 323.0}], "agreement": {"margin": 25.0, "all methods but RPBE": {"on_each_member's_sign": {"agree": 4, "disagree": 0}, "on_each_pair's_order": {"agree": 0, "disagree": 0, "too_close_to_tell": 6}}, "all methods": {"on_each_member's_sign": {"agree": 4, "disagree": 0}, "on_each_pair's_order": {"agree": 0, "disagree": 0, "too_close_to_tell": 6}}, "r²SCAN+rVV10 against rev-vdW-DF2": {"on_each_member's_sign": {"agree": 4, "disagree": 0}, "on_each_pair's_order": {"agree": 0, "disagree": 0, "too_close_to_tell": 6}, "mean_difference": 0.0, "mean_absolute_difference_as_percent_of_the_mean_size": 0.0, "mean_absolute_difference_in_changes_between_members_as_percent_of_their_mean_size": null}, "optB88-vdW against rev-vdW-DF2": {"on_each_member's_sign": {"agree": 4, "disagree": 0}, "on_each_pair's_order": {"agree": 0, "disagree": 0, "too_close_to_tell": 6}, "mean_difference": 0.0, "mean_absolute_difference_as_percent_of_the_mean_size": 0.0, "mean_absolute_difference_in_changes_between_members_as_percent_of_their_mean_size": null}, "RPBE against rev-vdW-DF2": {"on_each_member's_sign": {"agree": 4, "disagree": 0}, "on_each_pair's_order": {"agree": 0, "disagree": 0, "too_close_to_tell": 6}, "mean_difference": 0.0, "mean_absolute_difference_as_percent_of_the_mean_size": 0.0, "mean_absolute_difference_in_changes_between_members_as_percent_of_their_mean_size": null}}}, {"quantity": "the lowest temperature at which the precursor by itself goes on depositing if its carbon can also become graphite with no barrier, in K", "methods_and_checks": ["Our own mean-field simulations of thermal ALD on one face of the film, every 25 °C from 50 to 650 °C, with rate constants from plane-wave DFT: rev-vdW-DF2's structures and vibrations, and each functional's single points. Doses are 10 Pa of the precursor for 2 s and 100 Pa of each co-reactant for 10 s. optB88-vdW is close kin to rev-vdW-DF2, and RPBE has no dispersion, which can give a molecule a false barrier to landing. The model has only the film's own surface and buries free carbon only where a quantity says so, so it can miss the decomposition that ends a real window. It assumes that by-products never return, so that an uphill cycle can run, that a dose of Si or B limits itself, and that just one layer of a compound film can react in a cycle, and mixes freely. It also assumes that H and a co-reactant's own species don't crowd the precursor's, though in DFT's layers they do. Many windows rest on that, so a note gives rev-vdW-DF2's value with shared crowding where it differs. Each cycle has its own list of steps, whose choice can change a carbon-bearing precursor's growth hundreds of times, and decide whether there is any. A full layer can jam, since a step's products need their whole size in it, which can give a false lack of growth. Growth can be very sensitive to those sizes: making one residue 7% smaller cut one cycle's a hundredfold, and giving fragments that differ only in H their own sizes, in place of one, moved some onsets by over 200 K, in several functionals alike. Growth counts as the film's where it's near its composition, the precursor doesn't go on depositing with its residues, and no one foreign solid stays favoured, with over one atom a nm² of its foreign elements on the face, through all the doses (in unlimited growth, the precursor's) of the last cycle, or of most of the last ones where they swing. One usually is after some dose, so a real film may be impure. Growth doesn't count as self-limited where a longer dose of the precursor, or of a co-reactant with Al or Zn, was found to raise the deposit steeply, to several layers. All four functionals put every checked deposition from a halide, a carbonyl or RuO4 too far uphill, by about half of its enthalpy's mean size, so a lack of growth, or etching, may be false even where they agree. This model missed our pass mark against published processes (70% of each outcome right, and temperatures within 50 K, better than guessing their median and 75% in order). So did an earlier version, whose cases guided its changes. It ran at its own doses, on flat faces, and is fitted to no case, but wasn't built blind to any. Growth counted, self-limited or not, at any temperature that the paper tried, unless one foreign solid stayed favoured. The figures are rev-vdW-DF2's. Its new cases are too few for a pass. Of 6 processes that grew the metal, it grew it in 3, but all of those are just old cases with one more dose. In 6 that grew an oxide or a nitride, it grew no metal, but nothing else either. For 7 precursors, its temperatures of decomposition were a mean 219 K from the published ones (42% of the absolute temperature; +162 K with its sign), or 120 K (23%; +40 K) if their carbon can become graphite, against 85 K for guessing their median. Many of the published ones are only upper bounds, and one is disputed. On the old cases, which are no test of the changes, it grew the metal in 19 of the 24 that did (RPBE in 4, and rev-vdW-DF2 in 2 if every adsorbate crowds every other), and wrongly in 3 of the 11 that didn't. It was off by 78 K (16%; +58 K) in 18 lowest reported temperatures of growth, against 47 K for guessing, and by 267 K (50%; +255 K) in 8 of decomposition, or 126 K (24%; +37 K) with graphite, against 86 K. Temperatures outside 50 to 650 °C count as those ends, and without graphite 9 of the 15 precursors didn't decompose below 650 °C. Most of the processes that grew the metal burn the ligands of Ru, Rh or Ir, and none confirms the model's growth from a chloride, or of a silicide or an aluminide. The model also missed our pass mark on published processes for Co, Cu, Ni, Pt, W and four nitrides, with no silicide or aluminide among them. They were listed beforehand, but the model was then changed after runs on closely related cycles, and a few weren't calculated. In rev-vdW-DF2 it grew the metal in 13 of 15 that did (7 if every adsorbate crowds every other, and 4 in RPBE), though two of those were only a Cu precursor's own decomposition. The count stayed at 13 until more of nitrogen's steps were added, which made it 14, but that came after these results had been seen, so the gain is no test. It grew the metal in just 2 of 12 more that had been set aside as poorer tests. It grew a conducting nitride in 2 of 10 that did, and only from 450 °C. Of 28 that gave an oxide, another nitride or nothing, it wrongly grew the conductor in 11 (4 with that crowding), and nothing in 14. With O₂ or O₃ as the only co-reactant, all 12 processes of Co, Cu, Ni and W really gave oxides, but it gave the metal in 7. It was off by a mean 122 K (23% of the absolute temperature; +89 K with its sign) in 11 lowest reported temperatures of growth, most of all on the nitrides, against 79 K for guessing their median. In 11 temperatures of decomposition, many only bounds and none on Cu or Ni, it was off by 264 K (51%; +264 K), or 135 K (26%; +84 K) with graphite, against 66 K. Those figures count as 650 °C the 2 that didn't grow below that, and the 7 that didn't decompose (1 with graphite)."], "members": [{"member": "NiSi(010)", "note": "With shared crowding, 523 K. Any metal from the precursor by itself grows at this compound face's rates, though it would soon cover the face, so such growth may be false. As the precursor lands, a ligand already lets go of much of its hold on the metal, so its binding includes that, and its first barriers aren't those of the whole molecule. Whether a search finds such a form is partly chance, and can make similar precursors' binding differ by over 2 eV. The precursor's carbon has no sink in the model's main runs, so any that stays shuts the face, and limits the growth by assumption. A lack of deposition by the precursor alone, or a window's upper end, is therefore no sign that it's stable. In the other limit, if its carbon can also become graphite with no barrier, which may be too easy, the precursor alone first goes on depositing at 150 °C in rev-vdW-DF2. Only bare C atoms and chains become graphite, so any other fragments can jam the face, and delay that by over 100 K. Near or below the simulated amounts of Ni*, DFT's layers rebuild the face or react, so their saturation is unsure, and a real face may go on reacting.", "rev-vdW-DF2": 423.0, "r²SCAN+rVV10": 448.0, "optB88-vdW": 423.0, "RPBE": 498.0}, {"member": "NiSi(111)", "note": "With shared crowding, 673 K. Any metal from the precursor by itself grows at this compound face's rates, though it would soon cover the face, so such growth may be false. The precursor's carbon has no sink in the model's main runs, so any that stays shuts the face, and limits the growth by assumption. A lack of deposition by the precursor alone, or a window's upper end, is therefore no sign that it's stable. In the other limit, if its carbon can also become graphite with no barrier, which may be too easy, the precursor alone first goes on depositing at 325 °C in rev-vdW-DF2. Only bare C atoms and chains become graphite, so any other fragments can jam the face, and delay that by over 100 K.", "rev-vdW-DF2": 598.0, "r²SCAN+rVV10": 598.0, "optB88-vdW": 598.0, "RPBE": 623.0}, {"member": "NiSi₂(111)", "note": "With shared crowding, 548 K. Any metal from the precursor by itself grows at this compound face's rates, though it would soon cover the face, so such growth may be false. The precursor's carbon has no sink in the model's main runs, so any that stays shuts the face, and limits the growth by assumption. A lack of deposition by the precursor alone, or a window's upper end, is therefore no sign that it's stable. In the other limit, if its carbon can also become graphite with no barrier, which may be too easy, the precursor alone first goes on depositing at 250 °C in rev-vdW-DF2. Only bare C atoms and chains become graphite, so any other fragments can jam the face, and delay that by over 100 K. Near or below the simulated amounts of Ni* and CH2CHCH2*, DFT's layers rebuild the face or react, so their saturation is unsure, and a real face may go on reacting.", "rev-vdW-DF2": 523.0, "r²SCAN+rVV10": 523.0, "optB88-vdW": 523.0, "RPBE": 498.0}, {"member": "δ-Ni₂Si(100)", "note": "With shared crowding, 323 K. Any metal from the precursor by itself grows at this compound face's rates, though it would soon cover the face, so such growth may be false. As the precursor lands, a ligand already lets go of much of its hold on the metal, so its binding includes that, and its first barriers aren't those of the whole molecule. Whether a search finds such a form is partly chance, and can make similar precursors' binding differ by over 2 eV. The precursor's carbon has no sink in the model's main runs, so any that stays shuts the face, and limits the growth by assumption. A lack of deposition by the precursor alone, or a window's upper end, is therefore no sign that it's stable. In the other limit, if its carbon can also become graphite with no barrier, which may be too easy, the precursor alone first goes on depositing at 125 °C in rev-vdW-DF2. Only bare C atoms and chains become graphite, so any other fragments can jam the face, and delay that by over 100 K.", "rev-vdW-DF2": 398.0, "r²SCAN+rVV10": 423.0, "optB88-vdW": 398.0, "RPBE": 373.0}], "agreement": {"margin": 25.0, "all methods but RPBE": {"on_each_member's_sign": {"agree": 4, "disagree": 0}, "on_each_pair's_order": {"agree": 5, "disagree": 0, "too_close_to_tell": 1}}, "all methods": {"on_each_member's_sign": {"agree": 4, "disagree": 0}, "on_each_pair's_order": {"agree": 4, "disagree": 0, "too_close_to_tell": 2}}, "r²SCAN+rVV10 against rev-vdW-DF2": {"on_each_member's_sign": {"agree": 4, "disagree": 0}, "on_each_pair's_order": {"agree": 5, "disagree": 0, "too_close_to_tell": 1}, "mean_difference": 12.5, "mean_absolute_difference_as_percent_of_the_mean_size": 2.6, "mean_absolute_difference_in_changes_between_members_as_percent_of_their_mean_size": 14.3}, "optB88-vdW against rev-vdW-DF2": {"on_each_member's_sign": {"agree": 4, "disagree": 0}, "on_each_pair's_order": {"agree": 5, "disagree": 0, "too_close_to_tell": 1}, "mean_difference": 0.0, "mean_absolute_difference_as_percent_of_the_mean_size": 0.0, "mean_absolute_difference_in_changes_between_members_as_percent_of_their_mean_size": 0.0}, "RPBE against rev-vdW-DF2": {"on_each_member's_sign": {"agree": 4, "disagree": 0}, "on_each_pair's_order": {"agree": 4, "disagree": 0, "too_close_to_tell": 2}, "mean_difference": 12.5, "mean_absolute_difference_as_percent_of_the_mean_size": 7.7, "mean_absolute_difference_in_changes_between_members_as_percent_of_their_mean_size": 50.0}}}, {"quantity": "the width of the film's window of self-limited growth up to 400 °C, in K (25 for each temperature in it)", "methods_and_checks": ["Our own mean-field simulations of thermal ALD on one face of the film, every 25 °C from 50 to 650 °C, with rate constants from plane-wave DFT: rev-vdW-DF2's structures and vibrations, and each functional's single points. Doses are 10 Pa of the precursor for 2 s and 100 Pa of each co-reactant for 10 s. optB88-vdW is close kin to rev-vdW-DF2, and RPBE has no dispersion, which can give a molecule a false barrier to landing. The model has only the film's own surface and buries free carbon only where a quantity says so, so it can miss the decomposition that ends a real window. It assumes that by-products never return, so that an uphill cycle can run, that a dose of Si or B limits itself, and that just one layer of a compound film can react in a cycle, and mixes freely. It also assumes that H and a co-reactant's own species don't crowd the precursor's, though in DFT's layers they do. Many windows rest on that, so a note gives rev-vdW-DF2's value with shared crowding where it differs. Each cycle has its own list of steps, whose choice can change a carbon-bearing precursor's growth hundreds of times, and decide whether there is any. A full layer can jam, since a step's products need their whole size in it, which can give a false lack of growth. Growth can be very sensitive to those sizes: making one residue 7% smaller cut one cycle's a hundredfold, and giving fragments that differ only in H their own sizes, in place of one, moved some onsets by over 200 K, in several functionals alike. Growth counts as the film's where it's near its composition, the precursor doesn't go on depositing with its residues, and no one foreign solid stays favoured, with over one atom a nm² of its foreign elements on the face, through all the doses (in unlimited growth, the precursor's) of the last cycle, or of most of the last ones where they swing. One usually is after some dose, so a real film may be impure. Growth doesn't count as self-limited where a longer dose of the precursor, or of a co-reactant with Al or Zn, was found to raise the deposit steeply, to several layers. All four functionals put every checked deposition from a halide, a carbonyl or RuO4 too far uphill, by about half of its enthalpy's mean size, so a lack of growth, or etching, may be false even where they agree. This model missed our pass mark against published processes (70% of each outcome right, and temperatures within 50 K, better than guessing their median and 75% in order). So did an earlier version, whose cases guided its changes. It ran at its own doses, on flat faces, and is fitted to no case, but wasn't built blind to any. Growth counted, self-limited or not, at any temperature that the paper tried, unless one foreign solid stayed favoured. The figures are rev-vdW-DF2's. Its new cases are too few for a pass. Of 6 processes that grew the metal, it grew it in 3, but all of those are just old cases with one more dose. In 6 that grew an oxide or a nitride, it grew no metal, but nothing else either. For 7 precursors, its temperatures of decomposition were a mean 219 K from the published ones (42% of the absolute temperature; +162 K with its sign), or 120 K (23%; +40 K) if their carbon can become graphite, against 85 K for guessing their median. Many of the published ones are only upper bounds, and one is disputed. On the old cases, which are no test of the changes, it grew the metal in 19 of the 24 that did (RPBE in 4, and rev-vdW-DF2 in 2 if every adsorbate crowds every other), and wrongly in 3 of the 11 that didn't. It was off by 78 K (16%; +58 K) in 18 lowest reported temperatures of growth, against 47 K for guessing, and by 267 K (50%; +255 K) in 8 of decomposition, or 126 K (24%; +37 K) with graphite, against 86 K. Temperatures outside 50 to 650 °C count as those ends, and without graphite 9 of the 15 precursors didn't decompose below 650 °C. Most of the processes that grew the metal burn the ligands of Ru, Rh or Ir, and none confirms the model's growth from a chloride, or of a silicide or an aluminide. The model also missed our pass mark on published processes for Co, Cu, Ni, Pt, W and four nitrides, with no silicide or aluminide among them. They were listed beforehand, but the model was then changed after runs on closely related cycles, and a few weren't calculated. In rev-vdW-DF2 it grew the metal in 13 of 15 that did (7 if every adsorbate crowds every other, and 4 in RPBE), though two of those were only a Cu precursor's own decomposition. The count stayed at 13 until more of nitrogen's steps were added, which made it 14, but that came after these results had been seen, so the gain is no test. It grew the metal in just 2 of 12 more that had been set aside as poorer tests. It grew a conducting nitride in 2 of 10 that did, and only from 450 °C. Of 28 that gave an oxide, another nitride or nothing, it wrongly grew the conductor in 11 (4 with that crowding), and nothing in 14. With O₂ or O₃ as the only co-reactant, all 12 processes of Co, Cu, Ni and W really gave oxides, but it gave the metal in 7. It was off by a mean 122 K (23% of the absolute temperature; +89 K with its sign) in 11 lowest reported temperatures of growth, most of all on the nitrides, against 79 K for guessing their median. In 11 temperatures of decomposition, many only bounds and none on Cu or Ni, it was off by 264 K (51%; +264 K), or 135 K (26%; +84 K) with graphite, against 66 K. Those figures count as 650 °C the 2 that didn't grow below that, and the 7 that didn't decompose (1 with graphite)."], "members": [{"member": "NiSi(010)", "note": "Any metal from the precursor by itself grows at this compound face's rates, though it would soon cover the face, so such growth may be false. As the precursor lands, a ligand already lets go of much of its hold on the metal, so its binding includes that, and its first barriers aren't those of the whole molecule. Whether a search finds such a form is partly chance, and can make similar precursors' binding differ by over 2 eV. The precursor's carbon has no sink in the model's main runs, so any that stays shuts the face, and limits the growth by assumption. A lack of deposition by the precursor alone, or a window's upper end, is therefore no sign that it's stable. In the other limit, if its carbon can also become graphite with no barrier, which may be too easy, the precursor alone first goes on depositing at 150 °C in rev-vdW-DF2. Only bare C atoms and chains become graphite, so any other fragments can jam the face, and delay that by over 100 K. Near or below the simulated amounts of Ni*, DFT's layers rebuild the face or react, so their saturation is unsure, and a real face may go on reacting.", "rev-vdW-DF2": 0.0, "r²SCAN+rVV10": 0.0, "optB88-vdW": 0.0, "RPBE": 0.0}, {"member": "NiSi(111)", "note": "With shared crowding, 50 K. Any metal from the precursor by itself grows at this compound face's rates, though it would soon cover the face, so such growth may be false. The precursor's carbon has no sink in the model's main runs, so any that stays shuts the face, and limits the growth by assumption. A lack of deposition by the precursor alone, or a window's upper end, is therefore no sign that it's stable. In the other limit, if its carbon can also become graphite with no barrier, which may be too easy, the precursor alone first goes on depositing at 325 °C in rev-vdW-DF2. Only bare C atoms and chains become graphite, so any other fragments can jam the face, and delay that by over 100 K. In rev-vdW-DF2 at 250 to 400 °C a dose converts or removes nearly all of the main solid in the one layer within reach, so with a deeper reach it might go on.", "rev-vdW-DF2": 0.0, "r²SCAN+rVV10": 0.0, "optB88-vdW": 0.0, "RPBE": 0.0}, {"member": "NiSi₂(111)", "note": "Any metal from the precursor by itself grows at this compound face's rates, though it would soon cover the face, so such growth may be false. The precursor's carbon has no sink in the model's main runs, so any that stays shuts the face, and limits the growth by assumption. A lack of deposition by the precursor alone, or a window's upper end, is therefore no sign that it's stable. In the other limit, if its carbon can also become graphite with no barrier, which may be too easy, the precursor alone first goes on depositing at 250 °C in rev-vdW-DF2. Only bare C atoms and chains become graphite, so any other fragments can jam the face, and delay that by over 100 K. Growth counts as self-limited at 300 °C in optB88-vdW, though it's unlimited at a lower temperature. Only thresholds tell the two apart, so it may still rise in step with the dose. At 225 °C in RPBE, where no growth is given, Ni starts to deposit within 200 more cycles, though perhaps not as the pure film. A functional was run so long at one temperature at most, so growth may start late at others too. Near or below the simulated amounts of Ni* and CH2CHCH2*, DFT's layers rebuild the face or react, so their saturation is unsure, and a real face may go on reacting.", "rev-vdW-DF2": 0.0, "r²SCAN+rVV10": 0.0, "optB88-vdW": 0.0, "RPBE": 0.0}, {"member": "δ-Ni₂Si(100)", "note": "Any metal from the precursor by itself grows at this compound face's rates, though it would soon cover the face, so such growth may be false. As the precursor lands, a ligand already lets go of much of its hold on the metal, so its binding includes that, and its first barriers aren't those of the whole molecule. Whether a search finds such a form is partly chance, and can make similar precursors' binding differ by over 2 eV. The precursor's carbon has no sink in the model's main runs, so any that stays shuts the face, and limits the growth by assumption. A lack of deposition by the precursor alone, or a window's upper end, is therefore no sign that it's stable. In the other limit, if its carbon can also become graphite with no barrier, which may be too easy, the precursor alone first goes on depositing at 125 °C in rev-vdW-DF2. Only bare C atoms and chains become graphite, so any other fragments can jam the face, and delay that by over 100 K. Growth counts as self-limited at 150 and 200 °C in optB88-vdW, though it's unlimited at a lower temperature. Only thresholds tell the two apart, so it may still rise in step with the dose. In rev-vdW-DF2 at 175 to 300 °C a dose converts or removes nearly all of the main solid in the one layer within reach, so with a deeper reach it might go on. Near or below the simulated amounts of Si*, DFT's layers rebuild the face or react, so their saturation is unsure, and a real face may go on reacting.", "rev-vdW-DF2": 0.0, "r²SCAN+rVV10": 0.0, "optB88-vdW": 0.0, "RPBE": 0.0}], "agreement": {"margin": 25.0, "all methods but RPBE": {"on_each_member's_sign": {"agree": 0, "disagree": 0, "too_close_to_tell": 4}, "on_each_pair's_order": {"agree": 0, "disagree": 0, "too_close_to_tell": 6}}, "all methods": {"on_each_member's_sign": {"agree": 0, "disagree": 0, "too_close_to_tell": 4}, "on_each_pair's_order": {"agree": 0, "disagree": 0, "too_close_to_tell": 6}}, "r²SCAN+rVV10 against rev-vdW-DF2": {"on_each_member's_sign": {"agree": 0, "disagree": 0, "too_close_to_tell": 4}, "on_each_pair's_order": {"agree": 0, "disagree": 0, "too_close_to_tell": 6}, "mean_difference": 0.0, "mean_absolute_difference_as_percent_of_the_mean_size": null, "mean_absolute_difference_in_changes_between_members_as_percent_of_their_mean_size": null}, "optB88-vdW against rev-vdW-DF2": {"on_each_member's_sign": {"agree": 0, "disagree": 0, "too_close_to_tell": 4}, "on_each_pair's_order": {"agree": 0, "disagree": 0, "too_close_to_tell": 6}, "mean_difference": 0.0, "mean_absolute_difference_as_percent_of_the_mean_size": null, "mean_absolute_difference_in_changes_between_members_as_percent_of_their_mean_size": null}, "RPBE against rev-vdW-DF2": {"on_each_member's_sign": {"agree": 0, "disagree": 0, "too_close_to_tell": 4}, "on_each_pair's_order": {"agree": 0, "disagree": 0, "too_close_to_tell": 6}, "mean_difference": 0.0, "mean_absolute_difference_as_percent_of_the_mean_size": null, "mean_absolute_difference_in_changes_between_members_as_percent_of_their_mean_size": null}}}]}